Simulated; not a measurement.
{"formula": "Fr2Hg3Sn2S8", "space_group": "P-1", "property": "orbital make-up of the electronic states", "method": {"name": "r²SCAN+rVV10, with Löwdin's projections of the states", "program": "our DFT code", "known_error": "In our tests on 61 crystals, our DFT code and VASP agreed within 0.05 eV on a centre and 1 point on a share nine times in ten, but another choice of orbitals often changes a share by 10 to 60% of itself, and typically moves a centre by 0.1 eV, or by 0.3 for an early metal's d and 0.7 for a metal's p."}, "notes": ["Our DFT code projects the states on free atoms' orbitals, made orthogonal by Löwdin's method, and our own script averages over energy, so counts and shares are approximate.", "A shell's centre is the mean energy of the middle 80% of its filled states, over all its element's atoms, and its marks are the means around their 10% and 90% points. Its count includes its share of the bonds, so a formally empty shell has one too.", "Energies are from the valence-band top, and states are counted down to −17 eV. A shell may have gaps between its marks, so its centre is a mean and needn't be a level. Weight in a distant band can pull a mark far out, and the centre too.", "The shares of the highest filled and the lowest empty state are means over any states that are degenerate with them. Those within 0.3 eV can differ, since a flatter band nearby can outweigh that state.", "These states are calculated without spin–orbit coupling, which would split Hg 5d and Sn 5p.", "The remaining notes are on the crystal's structure and ground state.", "Nearly all the compounds of Fr from which the hull is built are copies of like elements' compounds, so a missing competing phase is likelier than usual.", "The gap in r²SCAN+rVV10 is typically 20 to 30% too narrow, by our tests."], "caution": "Some of these results are doubtful; see the notes after them.", "structure": {"cell": {"a": 6.842, "b": 7.913, "c": 9.216, "alpha": 107.56, "beta": 92.98, "gamma": 109.14}, "sites": [["Fr", "2i", 0.39, 0.5454, 0.7551], ["Hg", "1a", 0, 0, 0], ["Hg", "2i", 0.1669, 0.9138, 0.6194], ["Sn", "2i", 0.2424, 0.8352, 0.2395], ["S", "2i", -0.0081, 0.7007, 0.0003], ["S", "2i", 0.1709, 0.6381, 0.3968], ["S", "2i", 0.2222, 0.1353, 0.3867], ["S", "2i", 0.4262, 0.1282, 0.8481]], "relaxed_in": "r²SCAN+rVV10", "starting_structure": "a guess, made by putting other elements into another crystal's structure, with its cell estimated from like compounds, by learned potentials and a fit to DFT's volumes"}, "values": {"filled_shells": {"Hg 5d": {"electrons_per_atom": 9.9, "centre_eV": -6.18, "lower_mark_eV": -6.9, "upper_mark_eV": -5.0}, "Sn 5s": {"electrons_per_atom": 1.2, "centre_eV": -8.06, "lower_mark_eV": -13.1, "upper_mark_eV": -5.0}, "Sn 5p": {"electrons_per_atom": 2.0, "centre_eV": null, "lower_mark_eV": null, "upper_mark_eV": -2.0}, "S 3p": {"electrons_per_atom": 4.8, "centre_eV": -1.74, "lower_mark_eV": -5.2, "upper_mark_eV": -0.3}}, "shares_within_0.3_eV_of_the_valence_band_top_percent": {"S 3p": 92, "Hg 5d": 4, "the rest": 3}, "shares_within_0.3_eV_of_the_conduction_band_bottom_percent": {"S 3p": 34, "Sn 5s": 11, "Hg 5d": 3, "Sn 5p": 2, "the rest": 50}, "shares_of_the_highest_filled_state_percent": {"S 3p": 92, "Hg 5d": 5, "the rest": 3}, "shares_of_the_lowest_empty_state_percent": {"S 3p": 31, "Sn 5s": 10, "Hg 5d": 3, "Sn 5p": 2, "the rest": 55}}, "ground_state": {"method": "r²SCAN+rVV10", "program": "our DFT code", "energy_above_hull_meV_per_atom": 0, "magnetic_order": "none"}, "notes_on_the_results": {"notes": ["Part of Sn 5p lies far down, among the s bands, which pull its lower mark down to −12.1 eV, and can pull its centre too, which comes out at −5.53 eV, so neither is given as a value.", "The rest of the states lies in shells that aren't named, such as most elements' outer s, or in no orbital, as between the atoms. At the conduction-band bottom it is so large that the named shells are a poor description. Most metals' empty p shells aren't projected on, so their neighbours' counts and shares take in part of that weight."]}, "run_times": {"this_property": ["Our DFT code, r²SCAN+rVV10 single point with density of states (15 atoms, 48 k-points, 504-point k-mesh for the density of states): 2.7 min on 16 vCPUs (Intel Xeon)."]}}